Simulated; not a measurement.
{"formula": "CaAu2(SO4)4", "space_group": "C2/m", "property": "infrared spectrum", "method": {"name": "r²SCAN, from the harmonic vibrations at Γ and the Born charges", "program": "dft", "known_error": "In our tests of r²SCAN on 200 measured infrared and Raman lines of 41 crystals, half of the frequencies were within 1.6% and nine in ten within 7%, soft ones worst, but no intensity was compared with a measurement."}, "notes": ["By symmetry, the optical modes are 15Ag + 15Bg, seen in Raman spectra alone; and 17Au + 19Bu, seen in infrared spectra alone.", "Only a few kinds of bond are examined in naming a mode's motion, so it may also stretch others.", "The lines are at their harmonic, transverse frequencies. Stability away from Γ wasn't calculated. Intensities are areas, averaged over directions and for a mole of the formula as it's written. A relative one has the largest as 100, and is null where symmetry forbids the line. Brackets give the direction of the field that is absorbed. Only the main shares of the kinetic energy are given.", "The values leave out spin–orbit coupling.", "The remaining notes are on the crystal's structure and ground state.", "In our tests on compounds of Rh, Ir, Pd, Pt or Au with oxygen or a halogen, the gap in r²SCAN was typically 30 to 50% narrower than HSE06's, which may itself be too wide."], "structure": {"cell": {"a": 9.098, "b": 8.933, "c": 8.687, "beta": 110.86}, "sites": [["Ca", "2a", 0, 0, 0], ["Au", "2c", 0, 0, 0.5], ["Au", "2d", 0, 0.5, 0.5], ["S", "8j", 0.1634, 0.2493, 0.7411], ["O", "8j", 0.0168, 0.3479, 0.674], ["O", "8j", 0.1378, 0.1576, 0.8654], ["O", "8j", 0.1691, 0.1527, 0.5972], ["O", "8j", 0.1956, 0.1615, 0.2105]], "relaxed_in": "r²SCAN", "starting_structure": "a guess, made by putting other elements into another crystal's structure, and relaxing or resizing it with learned potentials"}, "values": {"infrared_active_lines": 36, "strongest_line_cm-1": 860, "its_intensity_km_per_mol": 5073, "total_intensity_km_per_mol": 14724, "highest_polar_longitudinal_frequency_cm-1": 1351, "lines": [{"frequency_cm-1": 87, "symmetry": "Bu (⊥ b)", "relative_intensity": 0, "raman_active": false, "kinetic_energy": "Au 65%, O 29%"}, {"frequency_cm-1": 88, "symmetry": "Ag", "relative_intensity": null, "raman_active": true, "kinetic_energy": "O 70%, S 30%", "motion": "shifts SO₄ groups"}, {"frequency_cm-1": 92, "symmetry": "Bu (⊥ b)", "relative_intensity": 0, "raman_active": false, "kinetic_energy": "Au 74%, O 22%"}, {"frequency_cm-1": 102, "symmetry": "Bg", "relative_intensity": null, "raman_active": true, "kinetic_energy": "O 72%, S 28%", "motion": "shifts SO₄ groups"}, {"frequency_cm-1": 104, "symmetry": "Au (∥ b)", "relative_intensity": 0, "raman_active": false, "kinetic_energy": "Au 42%, O 37%, S 16%"}, {"frequency_cm-1": 109, "symmetry": "Au (∥ b)", "relative_intensity": 0, "raman_active": false, "kinetic_energy": "O 45%, Au 28%, Ca 19%"}, {"frequency_cm-1": 110, "symmetry": "Bu (⊥ b)", "relative_intensity": 0, "raman_active": false, "kinetic_energy": "Au 47%, O 28%, Ca 16%"}, {"frequency_cm-1": 117, "symmetry": "Bg", "relative_intensity": null, "raman_active": true, "kinetic_energy": "O 83%, S 17%", "motion": "shifts SO₄ groups"}, {"frequency_cm-1": 137, "symmetry": "Au (∥ b)", "relative_intensity": 0, "raman_active": false, "kinetic_energy": "O 72%"}, {"frequency_cm-1": 144, "symmetry": "Bg", "relative_intensity": null, "raman_active": true, "kinetic_energy": "O 90%", "motion": "turns SO₄ groups"}, {"frequency_cm-1": 156, "symmetry": "Bu (⊥ b)", "relative_intensity": 6, "raman_active": false, "kinetic_energy": "Ca 86%"}, {"frequency_cm-1": 159, "symmetry": "Bg", "relative_intensity": null, "raman_active": true, "kinetic_energy": "O 84%, S 16%"}, {"frequency_cm-1": 164, "symmetry": "Au (∥ b)", "relative_intensity": 4, "raman_active": false, "kinetic_energy": "O 49%, Ca 43%"}, {"frequency_cm-1": 173, "symmetry": "Ag", "relative_intensity": null, "raman_active": true, "kinetic_energy": "O 88%", "motion": "turns SO₄ groups"}, {"frequency_cm-1": 183, "symmetry": "Au (∥ b)", "relative_intensity": 2, "raman_active": false, "kinetic_energy": "O 65%, Ca 20%"}, {"frequency_cm-1": 187, "symmetry": "Ag", "relative_intensity": null, "raman_active": true, "kinetic_energy": "O 76%, S 24%", "motion": "shifts SO₄ groups"}, {"frequency_cm-1": 193, "symmetry": "Bu (⊥ b)", "relative_intensity": 5, "raman_active": false, "kinetic_energy": "Ca 45%, O 29%, Au 16%"}, {"frequency_cm-1": 203, "symmetry": "Bu (⊥ b)", "relative_intensity": 4, "raman_active": false, "kinetic_energy": "O 53%, Ca 30%"}, {"frequency_cm-1": 206, "symmetry": "Ag", "relative_intensity": null, "raman_active": true, "kinetic_energy": "O 91%", "motion": "turns SO₄ groups"}, {"frequency_cm-1": 208, "symmetry": "Bu (⊥ b)", "relative_intensity": 1, "raman_active": false, "kinetic_energy": "O 54%, Au 32%"}, {"frequency_cm-1": 227, "symmetry": "Au (∥ b)", "relative_intensity": 0, "raman_active": false, "kinetic_energy": "O 75%, Au 17%", "motion": "turns SO₄ groups"}, {"frequency_cm-1": 269, "symmetry": "Bu (⊥ b)", "relative_intensity": 0, "raman_active": false, "kinetic_energy": "O 88%", "motion": "turns SO₄ groups"}, {"frequency_cm-1": 269, "symmetry": "Bg", "relative_intensity": null, "raman_active": true, "kinetic_energy": "O 88%"}, {"frequency_cm-1": 286, "symmetry": "Au (∥ b)", "relative_intensity": 0, "raman_active": false, "kinetic_energy": "O 72%, Au 23%"}, {"frequency_cm-1": 294, "symmetry": "Ag", "relative_intensity": null, "raman_active": true, "kinetic_energy": "O 92%", "motion": "turns SO₄ groups"}, {"frequency_cm-1": 305, "symmetry": "Bu (⊥ b)", "relative_intensity": 2, "raman_active": false, "kinetic_energy": "O 79%, Au 17%"}, {"frequency_cm-1": 308, "symmetry": "Bg", "relative_intensity": null, "raman_active": true, "kinetic_energy": "O 81%, S 19%"}, {"frequency_cm-1": 326, "symmetry": "Ag", "relative_intensity": null, "raman_active": true, "kinetic_energy": "O 79%, S 21%"}, {"frequency_cm-1": 329, "symmetry": "Au (∥ b)", "relative_intensity": 17, "raman_active": false, "kinetic_energy": "O 64%, Au 18%, S 17%"}, {"frequency_cm-1": 346, "symmetry": "Bu (⊥ b)", "relative_intensity": 0, "raman_active": false, "kinetic_energy": "O 63%, Au 18%, S 18%"}, {"frequency_cm-1": 399, "symmetry": "Bg", "relative_intensity": null, "raman_active": true, "kinetic_energy": "O 99%", "motion": "bends SO₄ groups"}, {"frequency_cm-1": 434, "symmetry": "Au (∥ b)", "relative_intensity": 0, "raman_active": false, "kinetic_energy": "O 99%", "motion": "bends SO₄ groups"}, {"frequency_cm-1": 437, "symmetry": "Bu (⊥ b)", "relative_intensity": 0, "raman_active": false, "kinetic_energy": "O 98%", "motion": "bends SO₄ groups"}, {"frequency_cm-1": 443, "symmetry": "Ag", "relative_intensity": null, "raman_active": true, "kinetic_energy": "O 100%", "motion": "bends SO₄ groups"}, {"frequency_cm-1": 551, "symmetry": "Bg", "relative_intensity": null, "raman_active": true, "kinetic_energy": "O 85%, S 15%", "motion": "bends SO₄ groups"}, {"frequency_cm-1": 558, "symmetry": "Bg", "relative_intensity": null, "raman_active": true, "kinetic_energy": "O 85%, S 15%", "motion": "bends SO₄ groups"}, {"frequency_cm-1": 565, "symmetry": "Au (∥ b)", "relative_intensity": 7, "raman_active": false, "kinetic_energy": "O 66%, S 33%", "motion": "bends SO₄ groups"}, {"frequency_cm-1": 566, "symmetry": "Bg", "relative_intensity": null, "raman_active": true, "kinetic_energy": "O 73%, S 27%", "motion": "bends SO₄ groups"}, {"frequency_cm-1": 569, "symmetry": "Ag", "relative_intensity": null, "raman_active": true, "kinetic_energy": "O 81%, S 19%", "motion": "bends SO₄ groups"}, {"frequency_cm-1": 569, "symmetry": "Bu (⊥ b)", "relative_intensity": 5, "raman_active": false, "kinetic_energy": "O 68%, S 31%", "motion": "bends SO₄ groups"}, {"frequency_cm-1": 572, "symmetry": "Ag", "relative_intensity": null, "raman_active": true, "kinetic_energy": "O 94%", "motion": "bends SO₄ groups"}, {"frequency_cm-1": 577, "symmetry": "Au (∥ b)", "relative_intensity": 2, "raman_active": false, "kinetic_energy": "O 69%, S 30%", "motion": "bends SO₄ groups"}, {"frequency_cm-1": 580, "symmetry": "Bu (⊥ b)", "relative_intensity": 2, "raman_active": false, "kinetic_energy": "O 68%, S 31%", "motion": "bends SO₄ groups"}, {"frequency_cm-1": 584, "symmetry": "Ag", "relative_intensity": null, "raman_active": true, "kinetic_energy": "O 75%, S 25%", "motion": "bends SO₄ groups"}, {"frequency_cm-1": 608, "symmetry": "Au (∥ b)", "relative_intensity": 0, "raman_active": false, "kinetic_energy": "O 95%", "motion": "bends SO₄ groups"}, {"frequency_cm-1": 621, "symmetry": "Bu (⊥ b)", "relative_intensity": 0, "raman_active": false, "kinetic_energy": "O 93%", "motion": "bends SO₄ groups"}, {"frequency_cm-1": 666, "symmetry": "Bg", "relative_intensity": null, "raman_active": true, "kinetic_energy": "O 82%, S 18%", "motion": "bends SO₄ groups"}, {"frequency_cm-1": 672, "symmetry": "Ag", "relative_intensity": null, "raman_active": true, "kinetic_energy": "O 82%, S 18%", "motion": "bends SO₄ groups"}, {"frequency_cm-1": 709, "symmetry": "Au (∥ b)", "relative_intensity": 0, "raman_active": false, "kinetic_energy": "O 81%, S 16%", "motion": "bends SO₄ groups"}, {"frequency_cm-1": 710, "symmetry": "Bu (⊥ b)", "relative_intensity": 4, "raman_active": false, "kinetic_energy": "O 79%, S 16%", "motion": "bends SO₄ groups"}, {"frequency_cm-1": 860, "symmetry": "Au (∥ b)", "relative_intensity": 100, "raman_active": false, "kinetic_energy": "O 68%, S 32%", "motion": "stretches S–O antisymmetrically"}, {"frequency_cm-1": 874, "symmetry": "Bu (⊥ b)", "relative_intensity": 4, "raman_active": false, "kinetic_energy": "O 67%, S 33%", "motion": "stretches S–O antisymmetrically"}, {"frequency_cm-1": 905, "symmetry": "Au (∥ b)", "relative_intensity": 9, "raman_active": false, "kinetic_energy": "O 83%, S 17%", "motion": "stretches S–O"}, {"frequency_cm-1": 914, "symmetry": "Bg", "relative_intensity": null, "raman_active": true, "kinetic_energy": "O 84%, S 16%", "motion": "stretches S–O"}, {"frequency_cm-1": 916, "symmetry": "Bu (⊥ b)", "relative_intensity": 21, "raman_active": false, "kinetic_energy": "O 86%", "motion": "stretches S–O"}, {"frequency_cm-1": 926, "symmetry": "Ag", "relative_intensity": null, "raman_active": true, "kinetic_energy": "O 89%", "motion": "stretches S–O"}, {"frequency_cm-1": 948, "symmetry": "Bg", "relative_intensity": null, "raman_active": true, "kinetic_energy": "O 67%, S 33%", "motion": "stretches S–O antisymmetrically"}, {"frequency_cm-1": 989, "symmetry": "Ag", "relative_intensity": null, "raman_active": true, "kinetic_energy": "O 60%, S 40%", "motion": "stretches S–O antisymmetrically"}, {"frequency_cm-1": 1141, "symmetry": "Au (∥ b)", "relative_intensity": 0, "raman_active": false, "kinetic_energy": "O 74%, S 25%", "motion": "stretches S–O"}, {"frequency_cm-1": 1157, "symmetry": "Bg", "relative_intensity": null, "raman_active": true, "kinetic_energy": "O 72%, S 28%", "motion": "stretches S–O antisymmetrically"}, {"frequency_cm-1": 1159, "symmetry": "Bu (⊥ b)", "relative_intensity": 51, "raman_active": false, "kinetic_energy": "O 74%, S 26%", "motion": "stretches S–O"}, {"frequency_cm-1": 1215, "symmetry": "Ag", "relative_intensity": null, "raman_active": true, "kinetic_energy": "O 68%, S 32%", "motion": "stretches S–O antisymmetrically"}, {"frequency_cm-1": 1301, "symmetry": "Bg", "relative_intensity": null, "raman_active": true, "kinetic_energy": "O 55%, S 45%", "motion": "stretches S–O antisymmetrically"}, {"frequency_cm-1": 1306, "symmetry": "Ag", "relative_intensity": null, "raman_active": true, "kinetic_energy": "O 55%, S 45%", "motion": "stretches S–O antisymmetrically"}, {"frequency_cm-1": 1314, "symmetry": "Au (∥ b)", "relative_intensity": 13, "raman_active": false, "kinetic_energy": "O 55%, S 45%", "motion": "stretches S–O antisymmetrically"}, {"frequency_cm-1": 1316, "symmetry": "Bu (⊥ b)", "relative_intensity": 27, "raman_active": false, "kinetic_energy": "O 55%, S 45%", "motion": "stretches S–O antisymmetrically"}]}, "ground_state": {"method": "r²SCAN", "program": "dft", "energy_above_hull_meV_per_atom": 0, "magnetic_order": "none"}, "notes_on_the_results": {"notes": ["The Born charges, as means over directions and each element's atoms, are 3.27 for Ca, 2.15 for Au, 3.55 for S and −1.36 for O. A line's dipole needn't follow from the mean Born charges, since their principal values run from 0.59 to 3.63 for Au, from 2.03 to 4.86 for S and from −2.80 to −0.48 for O."]}, "run_times": {"this_property": ["r²SCAN DFPT Γ-point phonons, permittivity and Born charges with their ground state (23 atoms, 45 k-points, further k-points of its own for the field's response): 59 s on 16 vCPUs (AMD EPYC)."]}}